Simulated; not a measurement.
{"series": "Thermal ALD on TaSi₂(10-12) with Si3H8", "what_changes": "the metal's precursor", "about": "These values are gathered from the members' own records, and the series may have further members that aren't given here. A pair of members is compared in the methods that have both. The methods disagree on it if two put it in opposite orders, each by more than any stated margin, and it's otherwise too close to tell if one is within that margin. Signs are counted likewise. A percentage is null where the mean size is within the margin. Agreement between methods doesn't show that they're right.", "quantities": [{"quantity": "the lowest temperature at which the film grows, limited or not, in K", "methods_and_checks": ["Our own mean-field simulations of thermal ALD on one face of the film, every 25 °C from 50 to 650 °C, with rate constants from plane-wave DFT: rev-vdW-DF2's structures and vibrations, and each functional's single points. Doses are 10 Pa of the precursor for 2 s and 100 Pa of each co-reactant for 10 s. optB88-vdW is close kin to rev-vdW-DF2, and RPBE has no dispersion, which can give a molecule a false barrier to landing. The model has only the film's own surface and buries free carbon only where a quantity says so, so it can miss the decomposition that ends a real window. It assumes that by-products never return, so that an uphill cycle can run, that a dose of Si or B limits itself, and that just one layer of a compound film can react in a cycle, and mixes freely. It also assumes that H and a co-reactant's own species don't crowd the precursor's, though in DFT's layers they do. Many windows rest on that, so a note gives rev-vdW-DF2's value with shared crowding where it differs. Each cycle has its own list of steps, whose choice can change a carbon-bearing precursor's growth hundreds of times, and decide whether there is any. A full layer can jam, since a step's products need their whole size in it, which can give a false lack of growth. Growth can be very sensitive to those sizes: making one residue 7% smaller cut one cycle's a hundredfold, and giving fragments that differ only in H their own sizes, in place of one, moved some onsets by over 200 K, in several functionals alike. Growth counts as the film's where it's near its composition, the precursor doesn't go on depositing with its residues, and no one foreign solid stays favoured, with over one atom a nm² of its foreign elements on the face, through all the doses (in unlimited growth, the precursor's) of the last cycle, or of most of the last ones where they swing. One usually is after some dose, so a real film may be impure. Growth doesn't count as self-limited where a longer dose of the precursor, or of a co-reactant with Al or Zn, was found to raise the deposit steeply, to several layers. All four functionals put every checked deposition from a halide, a carbonyl or RuO4 too far uphill, by about half of its enthalpy's mean size, so a lack of growth, or etching, may be false even where they agree. This model missed our pass mark against published processes (70% of each outcome right, and temperatures within 50 K, better than guessing their median and 75% in order). So did an earlier version, whose cases guided its changes. It ran at its own doses, on flat faces, and is fitted to no case, but wasn't built blind to any. Growth counted, self-limited or not, at any temperature that the paper tried, unless one foreign solid stayed favoured. The figures are rev-vdW-DF2's. Its new cases are too few for a pass. Of 6 processes that grew the metal, it grew it in 3, but all of those are just old cases with one more dose. In 6 that grew an oxide or a nitride, it grew no metal, but nothing else either. For 7 precursors, its temperatures of decomposition were a mean 219 K from the published ones (42% of the absolute temperature; +162 K with its sign), or 120 K (23%; +40 K) if their carbon can become graphite, against 85 K for guessing their median. Many of the published ones are only upper bounds, and one is disputed. On the old cases, which are no test of the changes, it grew the metal in 19 of the 24 that did (RPBE in 4, and rev-vdW-DF2 in 2 if every adsorbate crowds every other), and wrongly in 3 of the 11 that didn't. It was off by 78 K (16%; +58 K) in 18 lowest reported temperatures of growth, against 47 K for guessing, and by 267 K (50%; +255 K) in 8 of decomposition, or 126 K (24%; +37 K) with graphite, against 86 K. Temperatures outside 50 to 650 °C count as those ends, and without graphite 9 of the 15 precursors didn't decompose below 650 °C. Most of the processes that grew the metal burn the ligands of Ru, Rh or Ir, and none confirms the model's growth from a chloride, or of a silicide or an aluminide. The model also missed our pass mark on published processes for Co, Cu, Ni, Pt, W and four nitrides, with no silicide or aluminide among them. They were listed beforehand, but the model was then changed after runs on closely related cycles, and a few weren't calculated. In rev-vdW-DF2 it grew the metal in 13 of 15 that did (7 if every adsorbate crowds every other, and 4 in RPBE), though two of those were only a Cu precursor's own decomposition. The count stayed at 13 until more of nitrogen's steps were added, which made it 14, but that came after these results had been seen, so the gain is no test. It grew the metal in just 2 of 12 more that had been set aside as poorer tests. It grew a conducting nitride in 2 of 10 that did, and only from 450 °C. Of 28 that gave an oxide, another nitride or nothing, it wrongly grew the conductor in 11 (4 with that crowding), and nothing in 14. With O₂ or O₃ as the only co-reactant, all 12 processes of Co, Cu, Ni and W really gave oxides, but it gave the metal in 7. It was off by a mean 122 K (23% of the absolute temperature; +89 K with its sign) in 11 lowest reported temperatures of growth, most of all on the nitrides, against 79 K for guessing their median. In 11 temperatures of decomposition, many only bounds and none on Cu or Ni, it was off by 264 K (51%; +264 K), or 135 K (26%; +84 K) with graphite, against 66 K. Those figures count as 650 °C the 2 that didn't grow below that, and the 7 that didn't decompose (1 with graphite)."], "members": [{"member": "Ta((CH3)3CN)(N(CH3)2)3", "note": "None up to 923 K in rev-vdW-DF2, r²SCAN+rVV10, optB88-vdW and RPBE. Any metal from the precursor by itself grows at this compound face's rates, though it would soon cover the face, so such growth may be false. The precursor's carbon has no sink in the model's main runs, so any that stays shuts the face, and limits the growth by assumption. A lack of deposition by the precursor alone, or a window's upper end, is therefore no sign that it's stable. In the other limit, if its carbon can also become graphite with no barrier, which may be too easy, the precursor alone still stops up to 650 °C in rev-vdW-DF2. Other residues, or fragments that don't reach bare C, can still shut the face, so that is no sign of stability either. Near or below the simulated amounts of N* and Si*, DFT's layers rebuild the face or react, so their saturation is unsure, and a real face may go on reacting."}, {"member": "Ta(CH3)3Cl2", "note": "None up to 923 K in rev-vdW-DF2, r²SCAN+rVV10, optB88-vdW and RPBE. The precursor's carbon has no sink in the model's main runs, so any that stays shuts the face, and limits the growth by assumption. A lack of deposition by the precursor alone, or a window's upper end, is therefore no sign that it's stable. In the other limit, if its carbon can also become graphite with no barrier, which may be too easy, the precursor alone first goes on depositing at 300 °C in rev-vdW-DF2. Only bare C atoms and chains become graphite, so any other fragments can jam the face, and delay that by over 100 K. Near or below the simulated amounts of Si*, DFT's layers rebuild the face or react, so their saturation is unsure, and a real face may go on reacting."}, {"member": "Ta(CH3O)5", "note": "None up to 923 K in rev-vdW-DF2, r²SCAN+rVV10, optB88-vdW and RPBE. The cycles already deposit from 748 K in rev-vdW-DF2 (solid SiC), 798 K in r²SCAN+rVV10 (solid SiC) and 873 K in optB88-vdW (solid SiO2), and only the favouring of that solid keeps this from counting. How much of it would form wasn't calculated. Any metal from the precursor by itself grows at this compound face's rates, though it would soon cover the face, so such growth may be false. The precursor's carbon has no sink in the model's main runs, so any that stays shuts the face, and limits the growth by assumption. A lack of deposition by the precursor alone, or a window's upper end, is therefore no sign that it's stable. In the other limit, if its carbon can also become graphite with no barrier, which may be too easy, the precursor alone still stops up to 650 °C in rev-vdW-DF2. Other residues, or fragments that don't reach bare C, can still shut the face, so that is no sign of stability either. Growth counts as self-limited at 575 to 650 °C in rev-vdW-DF2, though it's unlimited at a lower temperature. Only thresholds tell the two apart, so it may still rise in step with the dose. Near or below the simulated amounts of O* and Si*, DFT's layers rebuild the face or react, so their saturation is unsure, and a real face may go on reacting."}, {"member": "Ta(N(CH3)2)5", "note": "None up to 923 K in rev-vdW-DF2, r²SCAN+rVV10, optB88-vdW and RPBE. Any metal from the precursor by itself grows at this compound face's rates, though it would soon cover the face, so such growth may be false. The precursor's carbon has no sink in the model's main runs, so any that stays shuts the face, and limits the growth by assumption. A lack of deposition by the precursor alone, or a window's upper end, is therefore no sign that it's stable. In the other limit, if its carbon can also become graphite with no barrier, which may be too easy, the precursor alone still stops up to 650 °C in rev-vdW-DF2. Other residues, or fragments that don't reach bare C, can still shut the face, so that is no sign of stability either. Near or below the simulated amounts of Si*, DFT's layers rebuild the face or react, so their saturation is unsure, and a real face may go on reacting."}, {"member": "TaBr5", "note": "None up to 923 K in RPBE. With shared crowding, 498 K. That rate is an upper bound, and the pressure can be several powers of ten off, so any etching, onset or end of growth there is unsure. In rev-vdW-DF2 at 375 to 400 °C a dose converts or removes nearly all of the main solid in the one layer within reach, so with a deeper reach it might go on. Near or below the simulated amounts of Si*, DFT's layers rebuild the face or react, so their saturation is unsure, and a real face may go on reacting.", "rev-vdW-DF2": 473.0, "r²SCAN+rVV10": 623.0, "optB88-vdW": 498.0}, {"member": "TaCl5", "note": "None up to 923 K in r²SCAN+rVV10 and RPBE. With shared crowding, none. In rev-vdW-DF2 at 400 °C a dose converts or removes nearly all of the main solid in the one layer within reach, so with a deeper reach it might go on. Near or below the simulated amounts of Si*, DFT's layers rebuild the face or react, so their saturation is unsure, and a real face may go on reacting.", "rev-vdW-DF2": 548.0, "optB88-vdW": 548.0}, {"member": "TaCp(CO)4", "note": "None up to 923 K in rev-vdW-DF2, r²SCAN+rVV10, optB88-vdW and RPBE. The precursor's carbon has no sink in the model's main runs, so any that stays shuts the face, and limits the growth by assumption. A lack of deposition by the precursor alone, or a window's upper end, is therefore no sign that it's stable. In the other limit, if its carbon can also become graphite with no barrier, which may be too easy, the precursor alone still stops up to 650 °C in rev-vdW-DF2. Other residues, or fragments that don't reach bare C, can still shut the face, so that is no sign of stability either. Near or below the simulated amounts of Ta(Cp)* and Si*, DFT's layers rebuild the face or react, so their saturation is unsure, and a real face may go on reacting."}, {"member": "TaF5", "note": "None up to 923 K in RPBE. With shared crowding, none. Near or below the simulated amounts of Si*, DFT's layers rebuild the face or react, so their saturation is unsure, and a real face may go on reacting.", "rev-vdW-DF2": 423.0, "r²SCAN+rVV10": 448.0, "optB88-vdW": 423.0}, {"member": "TaH3Cp2", "note": "None up to 923 K in rev-vdW-DF2, r²SCAN+rVV10, optB88-vdW and RPBE. The cycles already deposit from 923 K in optB88-vdW (solid C), and only the favouring of that solid keeps this from counting. How much of it would form wasn't calculated. The precursor's carbon has no sink in the model's main runs, so any that stays shuts the face, and limits the growth by assumption. A lack of deposition by the precursor alone, or a window's upper end, is therefore no sign that it's stable. In the other limit, if its carbon can also become graphite with no barrier, which may be too easy, the precursor alone still stops up to 650 °C in rev-vdW-DF2. Other residues, or fragments that don't reach bare C, can still shut the face, so that is no sign of stability either. Near or below the simulated amounts of Ta(Cp)* and Si*, DFT's layers rebuild the face or react, so their saturation is unsure, and a real face may go on reacting."}, {"member": "TaI5", "note": "None up to 923 K in rev-vdW-DF2 and r²SCAN+rVV10. With shared crowding, 573 K. Any metal from the precursor by itself grows at this compound face's rates, though it would soon cover the face, so such growth may be false. That rate is an upper bound, and the pressure can be several powers of ten off, so any etching, onset or end of growth there is unsure. In rev-vdW-DF2 TaI5's dose is over 10,000 times its vapour pressure at 50 °C, so it would probably just condense there. The model doesn't let it, so any growth there may be false. Whether the film grows up to 400 °C in rev-vdW-DF2 is reversed if a metal atom can join or leave the film with one halogen, as at a kink. Near or below the simulated amounts of Si*, DFT's layers rebuild the face or react, so their saturation is unsure, and a real face may go on reacting.", "optB88-vdW": 498.0, "RPBE": 623.0}], "agreement": {"margin": 25.0, "all methods but RPBE": {"on_each_member's_sign": {"agree": 3, "disagree": 0}, "on_each_pair's_order": {"agree": 3, "disagree": 0}}, "all methods": {"on_each_member's_sign": {"agree": 4, "disagree": 0}, "on_each_pair's_order": {"agree": 3, "disagree": 0}}, "rev-vdW-DF2 against optB88-vdW": {"on_each_member's_sign": {"agree": 3, "disagree": 0}, "on_each_pair's_order": {"agree": 3, "disagree": 0}, "mean_difference": -8.33, "mean_absolute_difference_as_percent_of_the_mean_size": 1.7, "mean_absolute_difference_in_changes_between_members_as_percent_of_their_mean_size": 20.0}, "r²SCAN+rVV10 against optB88-vdW": {"on_each_member's_sign": {"agree": 2, "disagree": 0}, "on_each_pair's_order": {"agree": 1, "disagree": 0}, "mean_absolute_difference_as_percent_of_the_mean_size": 16.3, "mean_absolute_difference_in_changes_between_members_as_percent_of_their_mean_size": 133.3}}}, {"quantity": "the lowest temperature at which the precursor by itself goes on depositing its metal, or a carbide, nitride, oxide or phosphide of it, in K", "methods_and_checks": ["Our own mean-field simulations of thermal ALD on one face of the film, every 25 °C from 50 to 650 °C, with rate constants from plane-wave DFT: rev-vdW-DF2's structures and vibrations, and each functional's single points. Doses are 10 Pa of the precursor for 2 s and 100 Pa of each co-reactant for 10 s. optB88-vdW is close kin to rev-vdW-DF2, and RPBE has no dispersion, which can give a molecule a false barrier to landing. The model has only the film's own surface and buries free carbon only where a quantity says so, so it can miss the decomposition that ends a real window. It assumes that by-products never return, so that an uphill cycle can run, that a dose of Si or B limits itself, and that just one layer of a compound film can react in a cycle, and mixes freely. It also assumes that H and a co-reactant's own species don't crowd the precursor's, though in DFT's layers they do. Many windows rest on that, so a note gives rev-vdW-DF2's value with shared crowding where it differs. Each cycle has its own list of steps, whose choice can change a carbon-bearing precursor's growth hundreds of times, and decide whether there is any. A full layer can jam, since a step's products need their whole size in it, which can give a false lack of growth. Growth can be very sensitive to those sizes: making one residue 7% smaller cut one cycle's a hundredfold, and giving fragments that differ only in H their own sizes, in place of one, moved some onsets by over 200 K, in several functionals alike. Growth counts as the film's where it's near its composition, the precursor doesn't go on depositing with its residues, and no one foreign solid stays favoured, with over one atom a nm² of its foreign elements on the face, through all the doses (in unlimited growth, the precursor's) of the last cycle, or of most of the last ones where they swing. One usually is after some dose, so a real film may be impure. Growth doesn't count as self-limited where a longer dose of the precursor, or of a co-reactant with Al or Zn, was found to raise the deposit steeply, to several layers. All four functionals put every checked deposition from a halide, a carbonyl or RuO4 too far uphill, by about half of its enthalpy's mean size, so a lack of growth, or etching, may be false even where they agree. This model missed our pass mark against published processes (70% of each outcome right, and temperatures within 50 K, better than guessing their median and 75% in order). So did an earlier version, whose cases guided its changes. It ran at its own doses, on flat faces, and is fitted to no case, but wasn't built blind to any. Growth counted, self-limited or not, at any temperature that the paper tried, unless one foreign solid stayed favoured. The figures are rev-vdW-DF2's. Its new cases are too few for a pass. Of 6 processes that grew the metal, it grew it in 3, but all of those are just old cases with one more dose. In 6 that grew an oxide or a nitride, it grew no metal, but nothing else either. For 7 precursors, its temperatures of decomposition were a mean 219 K from the published ones (42% of the absolute temperature; +162 K with its sign), or 120 K (23%; +40 K) if their carbon can become graphite, against 85 K for guessing their median. Many of the published ones are only upper bounds, and one is disputed. On the old cases, which are no test of the changes, it grew the metal in 19 of the 24 that did (RPBE in 4, and rev-vdW-DF2 in 2 if every adsorbate crowds every other), and wrongly in 3 of the 11 that didn't. It was off by 78 K (16%; +58 K) in 18 lowest reported temperatures of growth, against 47 K for guessing, and by 267 K (50%; +255 K) in 8 of decomposition, or 126 K (24%; +37 K) with graphite, against 86 K. Temperatures outside 50 to 650 °C count as those ends, and without graphite 9 of the 15 precursors didn't decompose below 650 °C. Most of the processes that grew the metal burn the ligands of Ru, Rh or Ir, and none confirms the model's growth from a chloride, or of a silicide or an aluminide. The model also missed our pass mark on published processes for Co, Cu, Ni, Pt, W and four nitrides, with no silicide or aluminide among them. They were listed beforehand, but the model was then changed after runs on closely related cycles, and a few weren't calculated. In rev-vdW-DF2 it grew the metal in 13 of 15 that did (7 if every adsorbate crowds every other, and 4 in RPBE), though two of those were only a Cu precursor's own decomposition. The count stayed at 13 until more of nitrogen's steps were added, which made it 14, but that came after these results had been seen, so the gain is no test. It grew the metal in just 2 of 12 more that had been set aside as poorer tests. It grew a conducting nitride in 2 of 10 that did, and only from 450 °C. Of 28 that gave an oxide, another nitride or nothing, it wrongly grew the conductor in 11 (4 with that crowding), and nothing in 14. With O₂ or O₃ as the only co-reactant, all 12 processes of Co, Cu, Ni and W really gave oxides, but it gave the metal in 7. It was off by a mean 122 K (23% of the absolute temperature; +89 K with its sign) in 11 lowest reported temperatures of growth, most of all on the nitrides, against 79 K for guessing their median. In 11 temperatures of decomposition, many only bounds and none on Cu or Ni, it was off by 264 K (51%; +264 K), or 135 K (26%; +84 K) with graphite, against 66 K. Those figures count as 650 °C the 2 that didn't grow below that, and the 7 that didn't decompose (1 with graphite)."], "members": [{"member": "Ta((CH3)3CN)(N(CH3)2)3", "note": "No temperature can be given in rev-vdW-DF2 and RPBE. Any metal from the precursor by itself grows at this compound face's rates, though it would soon cover the face, so such growth may be false. The precursor's carbon has no sink in the model's main runs, so any that stays shuts the face, and limits the growth by assumption. A lack of deposition by the precursor alone, or a window's upper end, is therefore no sign that it's stable. In the other limit, if its carbon can also become graphite with no barrier, which may be too easy, the precursor alone still stops up to 650 °C in rev-vdW-DF2. Other residues, or fragments that don't reach bare C, can still shut the face, so that is no sign of stability either. Near or below the simulated amounts of N*, DFT's layers rebuild the face or react, so their saturation is unsure, and a real face may go on reacting.", "r²SCAN+rVV10": 823.0, "optB88-vdW": 923.0}, {"member": "Ta(CH3)3Cl2", "note": "No temperature can be given in rev-vdW-DF2, r²SCAN+rVV10, optB88-vdW and RPBE. The precursor's carbon has no sink in the model's main runs, so any that stays shuts the face, and limits the growth by assumption. A lack of deposition by the precursor alone, or a window's upper end, is therefore no sign that it's stable. In the other limit, if its carbon can also become graphite with no barrier, which may be too easy, the precursor alone first goes on depositing at 300 °C in rev-vdW-DF2. Only bare C atoms and chains become graphite, so any other fragments can jam the face, and delay that by over 100 K. "}, {"member": "Ta(CH3O)5", "note": "No temperature can be given in r²SCAN+rVV10, optB88-vdW and RPBE. With shared crowding, none. Any metal from the precursor by itself grows at this compound face's rates, though it would soon cover the face, so such growth may be false. The precursor's carbon has no sink in the model's main runs, so any that stays shuts the face, and limits the growth by assumption. A lack of deposition by the precursor alone, or a window's upper end, is therefore no sign that it's stable. In the other limit, if its carbon can also become graphite with no barrier, which may be too easy, the precursor alone still stops up to 650 °C in rev-vdW-DF2. Other residues, or fragments that don't reach bare C, can still shut the face, so that is no sign of stability either. Near or below the simulated amounts of O*, DFT's layers rebuild the face or react, so their saturation is unsure, and a real face may go on reacting.", "rev-vdW-DF2": 773.0}, {"member": "Ta(N(CH3)2)5", "note": "No temperature can be given in rev-vdW-DF2, optB88-vdW and RPBE. Any metal from the precursor by itself grows at this compound face's rates, though it would soon cover the face, so such growth may be false. The precursor's carbon has no sink in the model's main runs, so any that stays shuts the face, and limits the growth by assumption. A lack of deposition by the precursor alone, or a window's upper end, is therefore no sign that it's stable. In the other limit, if its carbon can also become graphite with no barrier, which may be too easy, the precursor alone still stops up to 650 °C in rev-vdW-DF2. Other residues, or fragments that don't reach bare C, can still shut the face, so that is no sign of stability either.", "r²SCAN+rVV10": 898.0}, {"member": "TaBr5", "note": "None up to 923 K in rev-vdW-DF2, r²SCAN+rVV10, optB88-vdW and RPBE. "}, {"member": "TaCl5", "note": "None up to 923 K in rev-vdW-DF2, r²SCAN+rVV10, optB88-vdW and RPBE. "}, {"member": "TaCp(CO)4", "note": "No temperature can be given in rev-vdW-DF2, r²SCAN+rVV10, optB88-vdW and RPBE. The precursor's carbon has no sink in the model's main runs, so any that stays shuts the face, and limits the growth by assumption. A lack of deposition by the precursor alone, or a window's upper end, is therefore no sign that it's stable. In the other limit, if its carbon can also become graphite with no barrier, which may be too easy, the precursor alone still stops up to 650 °C in rev-vdW-DF2. Other residues, or fragments that don't reach bare C, can still shut the face, so that is no sign of stability either. Near or below the simulated amounts of Ta(Cp)*, DFT's layers rebuild the face or react, so their saturation is unsure, and a real face may go on reacting."}, {"member": "TaF5", "note": "None up to 923 K in rev-vdW-DF2, r²SCAN+rVV10, optB88-vdW and RPBE. "}, {"member": "TaH3Cp2", "note": "No temperature can be given in rev-vdW-DF2, r²SCAN+rVV10, optB88-vdW and RPBE. The precursor's carbon has no sink in the model's main runs, so any that stays shuts the face, and limits the growth by assumption. A lack of deposition by the precursor alone, or a window's upper end, is therefore no sign that it's stable. In the other limit, if its carbon can also become graphite with no barrier, which may be too easy, the precursor alone still stops up to 650 °C in rev-vdW-DF2. Other residues, or fragments that don't reach bare C, can still shut the face, so that is no sign of stability either. Near or below the simulated amounts of Ta(Cp)*, DFT's layers rebuild the face or react, so their saturation is unsure, and a real face may go on reacting."}, {"member": "TaI5", "note": "None up to 923 K in rev-vdW-DF2, r²SCAN+rVV10 and optB88-vdW. Any metal from the precursor by itself grows at this compound face's rates, though it would soon cover the face, so such growth may be false. That rate is an upper bound, and the pressure can be several powers of ten off, so any etching, onset or end of growth there is unsure. In rev-vdW-DF2 TaI5's dose is over 10,000 times its vapour pressure at 50 °C, so it would probably just condense there. The model doesn't let it, so any growth there may be false.", "RPBE": 773.0}]}, {"quantity": "the lowest temperature at which one dose of the precursor by itself leaves a C atom a nm² in broken ligands, in K", "methods_and_checks": ["Our own mean-field simulations of thermal ALD on one face of the film, every 25 °C from 50 to 650 °C, with rate constants from plane-wave DFT: rev-vdW-DF2's structures and vibrations, and each functional's single points. Doses are 10 Pa of the precursor for 2 s and 100 Pa of each co-reactant for 10 s. optB88-vdW is close kin to rev-vdW-DF2, and RPBE has no dispersion, which can give a molecule a false barrier to landing. The model has only the film's own surface and buries free carbon only where a quantity says so, so it can miss the decomposition that ends a real window. It assumes that by-products never return, so that an uphill cycle can run, that a dose of Si or B limits itself, and that just one layer of a compound film can react in a cycle, and mixes freely. It also assumes that H and a co-reactant's own species don't crowd the precursor's, though in DFT's layers they do. Many windows rest on that, so a note gives rev-vdW-DF2's value with shared crowding where it differs. Each cycle has its own list of steps, whose choice can change a carbon-bearing precursor's growth hundreds of times, and decide whether there is any. A full layer can jam, since a step's products need their whole size in it, which can give a false lack of growth. Growth can be very sensitive to those sizes: making one residue 7% smaller cut one cycle's a hundredfold, and giving fragments that differ only in H their own sizes, in place of one, moved some onsets by over 200 K, in several functionals alike. Growth counts as the film's where it's near its composition, the precursor doesn't go on depositing with its residues, and no one foreign solid stays favoured, with over one atom a nm² of its foreign elements on the face, through all the doses (in unlimited growth, the precursor's) of the last cycle, or of most of the last ones where they swing. One usually is after some dose, so a real film may be impure. Growth doesn't count as self-limited where a longer dose of the precursor, or of a co-reactant with Al or Zn, was found to raise the deposit steeply, to several layers. All four functionals put every checked deposition from a halide, a carbonyl or RuO4 too far uphill, by about half of its enthalpy's mean size, so a lack of growth, or etching, may be false even where they agree. This model missed our pass mark against published processes (70% of each outcome right, and temperatures within 50 K, better than guessing their median and 75% in order). So did an earlier version, whose cases guided its changes. It ran at its own doses, on flat faces, and is fitted to no case, but wasn't built blind to any. Growth counted, self-limited or not, at any temperature that the paper tried, unless one foreign solid stayed favoured. The figures are rev-vdW-DF2's. Its new cases are too few for a pass. Of 6 processes that grew the metal, it grew it in 3, but all of those are just old cases with one more dose. In 6 that grew an oxide or a nitride, it grew no metal, but nothing else either. For 7 precursors, its temperatures of decomposition were a mean 219 K from the published ones (42% of the absolute temperature; +162 K with its sign), or 120 K (23%; +40 K) if their carbon can become graphite, against 85 K for guessing their median. Many of the published ones are only upper bounds, and one is disputed. On the old cases, which are no test of the changes, it grew the metal in 19 of the 24 that did (RPBE in 4, and rev-vdW-DF2 in 2 if every adsorbate crowds every other), and wrongly in 3 of the 11 that didn't. It was off by 78 K (16%; +58 K) in 18 lowest reported temperatures of growth, against 47 K for guessing, and by 267 K (50%; +255 K) in 8 of decomposition, or 126 K (24%; +37 K) with graphite, against 86 K. Temperatures outside 50 to 650 °C count as those ends, and without graphite 9 of the 15 precursors didn't decompose below 650 °C. Most of the processes that grew the metal burn the ligands of Ru, Rh or Ir, and none confirms the model's growth from a chloride, or of a silicide or an aluminide. The model also missed our pass mark on published processes for Co, Cu, Ni, Pt, W and four nitrides, with no silicide or aluminide among them. They were listed beforehand, but the model was then changed after runs on closely related cycles, and a few weren't calculated. In rev-vdW-DF2 it grew the metal in 13 of 15 that did (7 if every adsorbate crowds every other, and 4 in RPBE), though two of those were only a Cu precursor's own decomposition. The count stayed at 13 until more of nitrogen's steps were added, which made it 14, but that came after these results had been seen, so the gain is no test. It grew the metal in just 2 of 12 more that had been set aside as poorer tests. It grew a conducting nitride in 2 of 10 that did, and only from 450 °C. Of 28 that gave an oxide, another nitride or nothing, it wrongly grew the conductor in 11 (4 with that crowding), and nothing in 14. With O₂ or O₃ as the only co-reactant, all 12 processes of Co, Cu, Ni and W really gave oxides, but it gave the metal in 7. It was off by a mean 122 K (23% of the absolute temperature; +89 K with its sign) in 11 lowest reported temperatures of growth, most of all on the nitrides, against 79 K for guessing their median. In 11 temperatures of decomposition, many only bounds and none on Cu or Ni, it was off by 264 K (51%; +264 K), or 135 K (26%; +84 K) with graphite, against 66 K. Those figures count as 650 °C the 2 that didn't grow below that, and the 7 that didn't decompose (1 with graphite)."], "members": [{"member": "Ta((CH3)3CN)(N(CH3)2)3", "note": "None up to 923 K in RPBE. Perhaps lower in rev-vdW-DF2, r²SCAN+rVV10 and optB88-vdW. With shared crowding, 373 K. Any metal from the precursor by itself grows at this compound face's rates, though it would soon cover the face, so such growth may be false. The precursor's carbon has no sink in the model's main runs, so any that stays shuts the face, and limits the growth by assumption. A lack of deposition by the precursor alone, or a window's upper end, is therefore no sign that it's stable. In the other limit, if its carbon can also become graphite with no barrier, which may be too easy, the precursor alone still stops up to 650 °C in rev-vdW-DF2. Other residues, or fragments that don't reach bare C, can still shut the face, so that is no sign of stability either. Near or below the simulated amounts of N*, DFT's layers rebuild the face or react, so their saturation is unsure, and a real face may go on reacting.", "rev-vdW-DF2": 323.0, "r²SCAN+rVV10": 323.0, "optB88-vdW": 323.0}, {"member": "Ta(CH3)3Cl2", "note": "None up to 923 K in RPBE. Perhaps lower in rev-vdW-DF2, r²SCAN+rVV10 and optB88-vdW. The precursor's carbon has no sink in the model's main runs, so any that stays shuts the face, and limits the growth by assumption. A lack of deposition by the precursor alone, or a window's upper end, is therefore no sign that it's stable. In the other limit, if its carbon can also become graphite with no barrier, which may be too easy, the precursor alone first goes on depositing at 300 °C in rev-vdW-DF2. Only bare C atoms and chains become graphite, so any other fragments can jam the face, and delay that by over 100 K. ", "rev-vdW-DF2": 323.0, "r²SCAN+rVV10": 323.0, "optB88-vdW": 323.0}, {"member": "Ta(CH3O)5", "note": "None up to 923 K in RPBE. Perhaps lower in rev-vdW-DF2 and optB88-vdW. With shared crowding, 423 K. Any metal from the precursor by itself grows at this compound face's rates, though it would soon cover the face, so such growth may be false. The precursor's carbon has no sink in the model's main runs, so any that stays shuts the face, and limits the growth by assumption. A lack of deposition by the precursor alone, or a window's upper end, is therefore no sign that it's stable. In the other limit, if its carbon can also become graphite with no barrier, which may be too easy, the precursor alone still stops up to 650 °C in rev-vdW-DF2. Other residues, or fragments that don't reach bare C, can still shut the face, so that is no sign of stability either. Near or below the simulated amounts of O*, DFT's layers rebuild the face or react, so their saturation is unsure, and a real face may go on reacting.", "rev-vdW-DF2": 323.0, "r²SCAN+rVV10": 348.0, "optB88-vdW": 323.0}, {"member": "Ta(N(CH3)2)5", "note": "None up to 923 K in RPBE. Perhaps lower in rev-vdW-DF2 and r²SCAN+rVV10. Any metal from the precursor by itself grows at this compound face's rates, though it would soon cover the face, so such growth may be false. The precursor's carbon has no sink in the model's main runs, so any that stays shuts the face, and limits the growth by assumption. A lack of deposition by the precursor alone, or a window's upper end, is therefore no sign that it's stable. In the other limit, if its carbon can also become graphite with no barrier, which may be too easy, the precursor alone still stops up to 650 °C in rev-vdW-DF2. Other residues, or fragments that don't reach bare C, can still shut the face, so that is no sign of stability either.", "rev-vdW-DF2": 323.0, "r²SCAN+rVV10": 323.0, "optB88-vdW": 348.0}, {"member": "TaCp(CO)4", "note": "None up to 923 K in RPBE. The precursor's carbon has no sink in the model's main runs, so any that stays shuts the face, and limits the growth by assumption. A lack of deposition by the precursor alone, or a window's upper end, is therefore no sign that it's stable. In the other limit, if its carbon can also become graphite with no barrier, which may be too easy, the precursor alone still stops up to 650 °C in rev-vdW-DF2. Other residues, or fragments that don't reach bare C, can still shut the face, so that is no sign of stability either. Near or below the simulated amounts of Ta(Cp)*, DFT's layers rebuild the face or react, so their saturation is unsure, and a real face may go on reacting.", "rev-vdW-DF2": 548.0, "r²SCAN+rVV10": 598.0, "optB88-vdW": 598.0}, {"member": "TaH3Cp2", "note": "None up to 923 K in RPBE. Perhaps lower in rev-vdW-DF2 and r²SCAN+rVV10. With shared crowding, 348 K. The precursor's carbon has no sink in the model's main runs, so any that stays shuts the face, and limits the growth by assumption. A lack of deposition by the precursor alone, or a window's upper end, is therefore no sign that it's stable. In the other limit, if its carbon can also become graphite with no barrier, which may be too easy, the precursor alone still stops up to 650 °C in rev-vdW-DF2. Other residues, or fragments that don't reach bare C, can still shut the face, so that is no sign of stability either. Near or below the simulated amounts of Ta(Cp)*, DFT's layers rebuild the face or react, so their saturation is unsure, and a real face may go on reacting.", "rev-vdW-DF2": 323.0, "r²SCAN+rVV10": 323.0, "optB88-vdW": 348.0}], "agreement": {"margin": 25.0, "all methods": {"on_each_member's_sign": {"agree": 6, "disagree": 0}, "on_each_pair's_order": {"agree": 5, "disagree": 0, "too_close_to_tell": 10}}, "r²SCAN+rVV10 against rev-vdW-DF2": {"on_each_member's_sign": {"agree": 6, "disagree": 0}, "on_each_pair's_order": {"agree": 5, "disagree": 0, "too_close_to_tell": 10}, "mean_difference": 12.5, "mean_absolute_difference_as_percent_of_the_mean_size": 3.5, "mean_absolute_difference_in_changes_between_members_as_percent_of_their_mean_size": 28.9}, "optB88-vdW against rev-vdW-DF2": {"on_each_member's_sign": {"agree": 6, "disagree": 0}, "on_each_pair's_order": {"agree": 5, "disagree": 0, "too_close_to_tell": 10}, "mean_difference": 16.7, "mean_absolute_difference_as_percent_of_the_mean_size": 4.6, "mean_absolute_difference_in_changes_between_members_as_percent_of_their_mean_size": 31.1}}}, {"quantity": "the lowest temperature at which the precursor by itself goes on depositing if its carbon can also become graphite with no barrier, in K", "methods_and_checks": ["Our own mean-field simulations of thermal ALD on one face of the film, every 25 °C from 50 to 650 °C, with rate constants from plane-wave DFT: rev-vdW-DF2's structures and vibrations, and each functional's single points. Doses are 10 Pa of the precursor for 2 s and 100 Pa of each co-reactant for 10 s. optB88-vdW is close kin to rev-vdW-DF2, and RPBE has no dispersion, which can give a molecule a false barrier to landing. The model has only the film's own surface and buries free carbon only where a quantity says so, so it can miss the decomposition that ends a real window. It assumes that by-products never return, so that an uphill cycle can run, that a dose of Si or B limits itself, and that just one layer of a compound film can react in a cycle, and mixes freely. It also assumes that H and a co-reactant's own species don't crowd the precursor's, though in DFT's layers they do. Many windows rest on that, so a note gives rev-vdW-DF2's value with shared crowding where it differs. Each cycle has its own list of steps, whose choice can change a carbon-bearing precursor's growth hundreds of times, and decide whether there is any. A full layer can jam, since a step's products need their whole size in it, which can give a false lack of growth. Growth can be very sensitive to those sizes: making one residue 7% smaller cut one cycle's a hundredfold, and giving fragments that differ only in H their own sizes, in place of one, moved some onsets by over 200 K, in several functionals alike. Growth counts as the film's where it's near its composition, the precursor doesn't go on depositing with its residues, and no one foreign solid stays favoured, with over one atom a nm² of its foreign elements on the face, through all the doses (in unlimited growth, the precursor's) of the last cycle, or of most of the last ones where they swing. One usually is after some dose, so a real film may be impure. Growth doesn't count as self-limited where a longer dose of the precursor, or of a co-reactant with Al or Zn, was found to raise the deposit steeply, to several layers. All four functionals put every checked deposition from a halide, a carbonyl or RuO4 too far uphill, by about half of its enthalpy's mean size, so a lack of growth, or etching, may be false even where they agree. This model missed our pass mark against published processes (70% of each outcome right, and temperatures within 50 K, better than guessing their median and 75% in order). So did an earlier version, whose cases guided its changes. It ran at its own doses, on flat faces, and is fitted to no case, but wasn't built blind to any. Growth counted, self-limited or not, at any temperature that the paper tried, unless one foreign solid stayed favoured. The figures are rev-vdW-DF2's. Its new cases are too few for a pass. Of 6 processes that grew the metal, it grew it in 3, but all of those are just old cases with one more dose. In 6 that grew an oxide or a nitride, it grew no metal, but nothing else either. For 7 precursors, its temperatures of decomposition were a mean 219 K from the published ones (42% of the absolute temperature; +162 K with its sign), or 120 K (23%; +40 K) if their carbon can become graphite, against 85 K for guessing their median. Many of the published ones are only upper bounds, and one is disputed. On the old cases, which are no test of the changes, it grew the metal in 19 of the 24 that did (RPBE in 4, and rev-vdW-DF2 in 2 if every adsorbate crowds every other), and wrongly in 3 of the 11 that didn't. It was off by 78 K (16%; +58 K) in 18 lowest reported temperatures of growth, against 47 K for guessing, and by 267 K (50%; +255 K) in 8 of decomposition, or 126 K (24%; +37 K) with graphite, against 86 K. Temperatures outside 50 to 650 °C count as those ends, and without graphite 9 of the 15 precursors didn't decompose below 650 °C. Most of the processes that grew the metal burn the ligands of Ru, Rh or Ir, and none confirms the model's growth from a chloride, or of a silicide or an aluminide. The model also missed our pass mark on published processes for Co, Cu, Ni, Pt, W and four nitrides, with no silicide or aluminide among them. They were listed beforehand, but the model was then changed after runs on closely related cycles, and a few weren't calculated. In rev-vdW-DF2 it grew the metal in 13 of 15 that did (7 if every adsorbate crowds every other, and 4 in RPBE), though two of those were only a Cu precursor's own decomposition. The count stayed at 13 until more of nitrogen's steps were added, which made it 14, but that came after these results had been seen, so the gain is no test. It grew the metal in just 2 of 12 more that had been set aside as poorer tests. It grew a conducting nitride in 2 of 10 that did, and only from 450 °C. Of 28 that gave an oxide, another nitride or nothing, it wrongly grew the conductor in 11 (4 with that crowding), and nothing in 14. With O₂ or O₃ as the only co-reactant, all 12 processes of Co, Cu, Ni and W really gave oxides, but it gave the metal in 7. It was off by a mean 122 K (23% of the absolute temperature; +89 K with its sign) in 11 lowest reported temperatures of growth, most of all on the nitrides, against 79 K for guessing their median. In 11 temperatures of decomposition, many only bounds and none on Cu or Ni, it was off by 264 K (51%; +264 K), or 135 K (26%; +84 K) with graphite, against 66 K. Those figures count as 650 °C the 2 that didn't grow below that, and the 7 that didn't decompose (1 with graphite)."], "members": [{"member": "Ta((CH3)3CN)(N(CH3)2)3", "note": "No temperature can be given in rev-vdW-DF2 and RPBE. Any metal from the precursor by itself grows at this compound face's rates, though it would soon cover the face, so such growth may be false. The precursor's carbon has no sink in the model's main runs, so any that stays shuts the face, and limits the growth by assumption. A lack of deposition by the precursor alone, or a window's upper end, is therefore no sign that it's stable. In the other limit, if its carbon can also become graphite with no barrier, which may be too easy, the precursor alone still stops up to 650 °C in rev-vdW-DF2. Other residues, or fragments that don't reach bare C, can still shut the face, so that is no sign of stability either. Near or below the simulated amounts of N*, DFT's layers rebuild the face or react, so their saturation is unsure, and a real face may go on reacting.", "r²SCAN+rVV10": 648.0, "optB88-vdW": 573.0}, {"member": "Ta(CH3)3Cl2", "note": "No temperature can be given in RPBE. The precursor's carbon has no sink in the model's main runs, so any that stays shuts the face, and limits the growth by assumption. A lack of deposition by the precursor alone, or a window's upper end, is therefore no sign that it's stable. In the other limit, if its carbon can also become graphite with no barrier, which may be too easy, the precursor alone first goes on depositing at 300 °C in rev-vdW-DF2. Only bare C atoms and chains become graphite, so any other fragments can jam the face, and delay that by over 100 K. ", "rev-vdW-DF2": 573.0, "r²SCAN+rVV10": 823.0, "optB88-vdW": 598.0}, {"member": "Ta(CH3O)5", "note": "No temperature can be given in rev-vdW-DF2, r²SCAN+rVV10, optB88-vdW and RPBE. Any metal from the precursor by itself grows at this compound face's rates, though it would soon cover the face, so such growth may be false. The precursor's carbon has no sink in the model's main runs, so any that stays shuts the face, and limits the growth by assumption. A lack of deposition by the precursor alone, or a window's upper end, is therefore no sign that it's stable. In the other limit, if its carbon can also become graphite with no barrier, which may be too easy, the precursor alone still stops up to 650 °C in rev-vdW-DF2. Other residues, or fragments that don't reach bare C, can still shut the face, so that is no sign of stability either. Near or below the simulated amounts of O*, DFT's layers rebuild the face or react, so their saturation is unsure, and a real face may go on reacting."}, {"member": "Ta(N(CH3)2)5", "note": "No temperature can be given in rev-vdW-DF2, optB88-vdW and RPBE. Any metal from the precursor by itself grows at this compound face's rates, though it would soon cover the face, so such growth may be false. The precursor's carbon has no sink in the model's main runs, so any that stays shuts the face, and limits the growth by assumption. A lack of deposition by the precursor alone, or a window's upper end, is therefore no sign that it's stable. In the other limit, if its carbon can also become graphite with no barrier, which may be too easy, the precursor alone still stops up to 650 °C in rev-vdW-DF2. Other residues, or fragments that don't reach bare C, can still shut the face, so that is no sign of stability either.", "r²SCAN+rVV10": 898.0}, {"member": "TaCp(CO)4", "note": "No temperature can be given in rev-vdW-DF2, r²SCAN+rVV10, optB88-vdW and RPBE. The precursor's carbon has no sink in the model's main runs, so any that stays shuts the face, and limits the growth by assumption. A lack of deposition by the precursor alone, or a window's upper end, is therefore no sign that it's stable. In the other limit, if its carbon can also become graphite with no barrier, which may be too easy, the precursor alone still stops up to 650 °C in rev-vdW-DF2. Other residues, or fragments that don't reach bare C, can still shut the face, so that is no sign of stability either. Near or below the simulated amounts of Ta(Cp)*, DFT's layers rebuild the face or react, so their saturation is unsure, and a real face may go on reacting."}, {"member": "TaH3Cp2", "note": "No temperature can be given in rev-vdW-DF2, r²SCAN+rVV10, optB88-vdW and RPBE. The precursor's carbon has no sink in the model's main runs, so any that stays shuts the face, and limits the growth by assumption. A lack of deposition by the precursor alone, or a window's upper end, is therefore no sign that it's stable. In the other limit, if its carbon can also become graphite with no barrier, which may be too easy, the precursor alone still stops up to 650 °C in rev-vdW-DF2. Other residues, or fragments that don't reach bare C, can still shut the face, so that is no sign of stability either. Near or below the simulated amounts of Ta(Cp)*, DFT's layers rebuild the face or react, so their saturation is unsure, and a real face may go on reacting."}], "agreement": {"margin": 25.0, "all methods": {"on_each_member's_sign": {"agree": 2, "disagree": 0}, "on_each_pair's_order": {"agree": 0, "disagree": 0, "too_close_to_tell": 1}}, "optB88-vdW against r²SCAN+rVV10": {"on_each_member's_sign": {"agree": 2, "disagree": 0}, "on_each_pair's_order": {"agree": 0, "disagree": 0, "too_close_to_tell": 1}, "mean_absolute_difference_as_percent_of_the_mean_size": 20.4, "mean_absolute_difference_in_changes_between_members_as_percent_of_their_mean_size": 85.7}}}, {"quantity": "the width of the film's window of self-limited growth up to 400 °C, in K (25 for each temperature in it)", "methods_and_checks": ["Our own mean-field simulations of thermal ALD on one face of the film, every 25 °C from 50 to 650 °C, with rate constants from plane-wave DFT: rev-vdW-DF2's structures and vibrations, and each functional's single points. Doses are 10 Pa of the precursor for 2 s and 100 Pa of each co-reactant for 10 s. optB88-vdW is close kin to rev-vdW-DF2, and RPBE has no dispersion, which can give a molecule a false barrier to landing. The model has only the film's own surface and buries free carbon only where a quantity says so, so it can miss the decomposition that ends a real window. It assumes that by-products never return, so that an uphill cycle can run, that a dose of Si or B limits itself, and that just one layer of a compound film can react in a cycle, and mixes freely. It also assumes that H and a co-reactant's own species don't crowd the precursor's, though in DFT's layers they do. Many windows rest on that, so a note gives rev-vdW-DF2's value with shared crowding where it differs. Each cycle has its own list of steps, whose choice can change a carbon-bearing precursor's growth hundreds of times, and decide whether there is any. A full layer can jam, since a step's products need their whole size in it, which can give a false lack of growth. Growth can be very sensitive to those sizes: making one residue 7% smaller cut one cycle's a hundredfold, and giving fragments that differ only in H their own sizes, in place of one, moved some onsets by over 200 K, in several functionals alike. Growth counts as the film's where it's near its composition, the precursor doesn't go on depositing with its residues, and no one foreign solid stays favoured, with over one atom a nm² of its foreign elements on the face, through all the doses (in unlimited growth, the precursor's) of the last cycle, or of most of the last ones where they swing. One usually is after some dose, so a real film may be impure. Growth doesn't count as self-limited where a longer dose of the precursor, or of a co-reactant with Al or Zn, was found to raise the deposit steeply, to several layers. All four functionals put every checked deposition from a halide, a carbonyl or RuO4 too far uphill, by about half of its enthalpy's mean size, so a lack of growth, or etching, may be false even where they agree. This model missed our pass mark against published processes (70% of each outcome right, and temperatures within 50 K, better than guessing their median and 75% in order). So did an earlier version, whose cases guided its changes. It ran at its own doses, on flat faces, and is fitted to no case, but wasn't built blind to any. Growth counted, self-limited or not, at any temperature that the paper tried, unless one foreign solid stayed favoured. The figures are rev-vdW-DF2's. Its new cases are too few for a pass. Of 6 processes that grew the metal, it grew it in 3, but all of those are just old cases with one more dose. In 6 that grew an oxide or a nitride, it grew no metal, but nothing else either. For 7 precursors, its temperatures of decomposition were a mean 219 K from the published ones (42% of the absolute temperature; +162 K with its sign), or 120 K (23%; +40 K) if their carbon can become graphite, against 85 K for guessing their median. Many of the published ones are only upper bounds, and one is disputed. On the old cases, which are no test of the changes, it grew the metal in 19 of the 24 that did (RPBE in 4, and rev-vdW-DF2 in 2 if every adsorbate crowds every other), and wrongly in 3 of the 11 that didn't. It was off by 78 K (16%; +58 K) in 18 lowest reported temperatures of growth, against 47 K for guessing, and by 267 K (50%; +255 K) in 8 of decomposition, or 126 K (24%; +37 K) with graphite, against 86 K. Temperatures outside 50 to 650 °C count as those ends, and without graphite 9 of the 15 precursors didn't decompose below 650 °C. Most of the processes that grew the metal burn the ligands of Ru, Rh or Ir, and none confirms the model's growth from a chloride, or of a silicide or an aluminide. The model also missed our pass mark on published processes for Co, Cu, Ni, Pt, W and four nitrides, with no silicide or aluminide among them. They were listed beforehand, but the model was then changed after runs on closely related cycles, and a few weren't calculated. In rev-vdW-DF2 it grew the metal in 13 of 15 that did (7 if every adsorbate crowds every other, and 4 in RPBE), though two of those were only a Cu precursor's own decomposition. The count stayed at 13 until more of nitrogen's steps were added, which made it 14, but that came after these results had been seen, so the gain is no test. It grew the metal in just 2 of 12 more that had been set aside as poorer tests. It grew a conducting nitride in 2 of 10 that did, and only from 450 °C. Of 28 that gave an oxide, another nitride or nothing, it wrongly grew the conductor in 11 (4 with that crowding), and nothing in 14. With O₂ or O₃ as the only co-reactant, all 12 processes of Co, Cu, Ni and W really gave oxides, but it gave the metal in 7. It was off by a mean 122 K (23% of the absolute temperature; +89 K with its sign) in 11 lowest reported temperatures of growth, most of all on the nitrides, against 79 K for guessing their median. In 11 temperatures of decomposition, many only bounds and none on Cu or Ni, it was off by 264 K (51%; +264 K), or 135 K (26%; +84 K) with graphite, against 66 K. Those figures count as 650 °C the 2 that didn't grow below that, and the 7 that didn't decompose (1 with graphite)."], "members": [{"member": "Ta((CH3)3CN)(N(CH3)2)3", "note": "Any metal from the precursor by itself grows at this compound face's rates, though it would soon cover the face, so such growth may be false. The precursor's carbon has no sink in the model's main runs, so any that stays shuts the face, and limits the growth by assumption. A lack of deposition by the precursor alone, or a window's upper end, is therefore no sign that it's stable. In the other limit, if its carbon can also become graphite with no barrier, which may be too easy, the precursor alone still stops up to 650 °C in rev-vdW-DF2. Other residues, or fragments that don't reach bare C, can still shut the face, so that is no sign of stability either. Near or below the simulated amounts of N* and Si*, DFT's layers rebuild the face or react, so their saturation is unsure, and a real face may go on reacting.", "rev-vdW-DF2": 0.0, "r²SCAN+rVV10": 0.0, "optB88-vdW": 0.0, "RPBE": 0.0}, {"member": "Ta(CH3)3Cl2", "note": "The precursor's carbon has no sink in the model's main runs, so any that stays shuts the face, and limits the growth by assumption. A lack of deposition by the precursor alone, or a window's upper end, is therefore no sign that it's stable. In the other limit, if its carbon can also become graphite with no barrier, which may be too easy, the precursor alone first goes on depositing at 300 °C in rev-vdW-DF2. Only bare C atoms and chains become graphite, so any other fragments can jam the face, and delay that by over 100 K. Near or below the simulated amounts of Si*, DFT's layers rebuild the face or react, so their saturation is unsure, and a real face may go on reacting.", "rev-vdW-DF2": 0.0, "r²SCAN+rVV10": 0.0, "optB88-vdW": 0.0, "RPBE": 0.0}, {"member": "Ta(CH3O)5", "note": "Any metal from the precursor by itself grows at this compound face's rates, though it would soon cover the face, so such growth may be false. The precursor's carbon has no sink in the model's main runs, so any that stays shuts the face, and limits the growth by assumption. A lack of deposition by the precursor alone, or a window's upper end, is therefore no sign that it's stable. In the other limit, if its carbon can also become graphite with no barrier, which may be too easy, the precursor alone still stops up to 650 °C in rev-vdW-DF2. Other residues, or fragments that don't reach bare C, can still shut the face, so that is no sign of stability either. Growth counts as self-limited at 575 to 650 °C in rev-vdW-DF2, though it's unlimited at a lower temperature. Only thresholds tell the two apart, so it may still rise in step with the dose. Near or below the simulated amounts of O* and Si*, DFT's layers rebuild the face or react, so their saturation is unsure, and a real face may go on reacting.", "rev-vdW-DF2": 0.0, "r²SCAN+rVV10": 0.0, "optB88-vdW": 0.0, "RPBE": 0.0}, {"member": "Ta(N(CH3)2)5", "note": "Any metal from the precursor by itself grows at this compound face's rates, though it would soon cover the face, so such growth may be false. The precursor's carbon has no sink in the model's main runs, so any that stays shuts the face, and limits the growth by assumption. A lack of deposition by the precursor alone, or a window's upper end, is therefore no sign that it's stable. In the other limit, if its carbon can also become graphite with no barrier, which may be too easy, the precursor alone still stops up to 650 °C in rev-vdW-DF2. Other residues, or fragments that don't reach bare C, can still shut the face, so that is no sign of stability either. Near or below the simulated amounts of Si*, DFT's layers rebuild the face or react, so their saturation is unsure, and a real face may go on reacting.", "rev-vdW-DF2": 0.0, "r²SCAN+rVV10": 0.0, "optB88-vdW": 0.0, "RPBE": 0.0}, {"member": "TaBr5", "note": "With shared crowding, 200 K. That rate is an upper bound, and the pressure can be several powers of ten off, so any etching, onset or end of growth there is unsure. In rev-vdW-DF2 at 375 to 400 °C a dose converts or removes nearly all of the main solid in the one layer within reach, so with a deeper reach it might go on. Near or below the simulated amounts of Si*, DFT's layers rebuild the face or react, so their saturation is unsure, and a real face may go on reacting.", "RPBE": 0.0}, {"member": "TaCl5", "note": "With shared crowding, 0 K. In rev-vdW-DF2 at 400 °C a dose converts or removes nearly all of the main solid in the one layer within reach, so with a deeper reach it might go on. Near or below the simulated amounts of Si*, DFT's layers rebuild the face or react, so their saturation is unsure, and a real face may go on reacting.", "r²SCAN+rVV10": 0.0, "RPBE": 0.0}, {"member": "TaCp(CO)4", "note": "The precursor's carbon has no sink in the model's main runs, so any that stays shuts the face, and limits the growth by assumption. A lack of deposition by the precursor alone, or a window's upper end, is therefore no sign that it's stable. In the other limit, if its carbon can also become graphite with no barrier, which may be too easy, the precursor alone still stops up to 650 °C in rev-vdW-DF2. Other residues, or fragments that don't reach bare C, can still shut the face, so that is no sign of stability either. Near or below the simulated amounts of Ta(Cp)* and Si*, DFT's layers rebuild the face or react, so their saturation is unsure, and a real face may go on reacting.", "rev-vdW-DF2": 0.0, "r²SCAN+rVV10": 0.0, "optB88-vdW": 0.0, "RPBE": 0.0}, {"member": "TaF5", "note": "With shared crowding, 0 K. Near or below the simulated amounts of Si*, DFT's layers rebuild the face or react, so their saturation is unsure, and a real face may go on reacting.", "RPBE": 0.0}, {"member": "TaH3Cp2", "note": "The precursor's carbon has no sink in the model's main runs, so any that stays shuts the face, and limits the growth by assumption. A lack of deposition by the precursor alone, or a window's upper end, is therefore no sign that it's stable. In the other limit, if its carbon can also become graphite with no barrier, which may be too easy, the precursor alone still stops up to 650 °C in rev-vdW-DF2. Other residues, or fragments that don't reach bare C, can still shut the face, so that is no sign of stability either. Near or below the simulated amounts of Ta(Cp)* and Si*, DFT's layers rebuild the face or react, so their saturation is unsure, and a real face may go on reacting.", "rev-vdW-DF2": 0.0, "r²SCAN+rVV10": 0.0, "optB88-vdW": 0.0, "RPBE": 0.0}, {"member": "TaI5", "note": "With shared crowding, 125 K. Any metal from the precursor by itself grows at this compound face's rates, though it would soon cover the face, so such growth may be false. That rate is an upper bound, and the pressure can be several powers of ten off, so any etching, onset or end of growth there is unsure. In rev-vdW-DF2 TaI5's dose is over 10,000 times its vapour pressure at 50 °C, so it would probably just condense there. The model doesn't let it, so any growth there may be false. Whether the film grows up to 400 °C in rev-vdW-DF2 is reversed if a metal atom can join or leave the film with one halogen, as at a kink. Near or below the simulated amounts of Si*, DFT's layers rebuild the face or react, so their saturation is unsure, and a real face may go on reacting.", "rev-vdW-DF2": 0.0, "r²SCAN+rVV10": 0.0}]}]}